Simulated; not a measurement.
{"material": "P4/mmm BaNb₄O₆(001) on F-43m ZnSe(110)", "family": "metals on semiconductors and insulators", "design": {"substrate": "ZnSe", "film": "BaNb4O6", "fit": 1}, "method": "One abrupt interface between two stoichiometric slabs in vacuum, at 0 K, with the film strained to the substrate. Indices are on the axes of each space group's standard setting. Each crystal was relaxed beforehand in r²SCAN+rVV10 in VASP. The learned potential PET-MAD ranked its faces and endings, and with D3 chose the arrangement, and but for magnetic metals and some other magnets set the film's thinning and inner displacements and each slab's far face, which DFT holds as they are. r²SCAN+rVV10 in our DFT code (PAW, 480 eV, dipole correction) relaxed up to 6 Å on each side of the interface, and the same atoms of each slab alone, for up to three pairs of endings. The values are those of the pair with the highest work of separation less the cost of its two cuts, which is the potential's less what the bare slabs gain in DFT. Band edges are those of the unstrained bulk crystals in HSE06, plus any spin–orbit shift from r²SCAN in VASP, lined up by the atoms' potentials in each slab's middle, and followed to the interface along any field there.", "check_against_measurements": {"summary": "The barriers were compared with published measurements on 249 pairs, whatever face was measured and with a pair's two barriers related by its measured gap, and were 0.45 eV off for electrons and 0.53 for holes (root mean square), with the largest misses on wide gaps. Their differences between two substrates under one metal beat predicting none, though for electrons only narrowly without the gaps of over 5 eV, but those between two metals on one substrate didn't: they were 0.44 eV off against 0.38, though 70% of those measured at 0.2 eV or more had the right sign. The works were compared with those of 62 pairs, mostly from liquid drops on ceramics or glass and then raised by 28% (the median by which the solid metals' calculated surface energies exceed their liquids' measured surface tensions), and were 0.76 J/m² too high on average, most of all on nitrides, SiC and diamond, and their differences were worse than predicting none (1.04 against 0.54 J/m²). The dipole is unchecked. Where two metals' barriers were calculated to differ by 0.65 eV or more, the measured difference was typically a third of that, so a ranking of metals is the calculation's, and may not hold in real contacts. The 25 electron barriers that were calculated at 0.6 eV or less, with 1.5 eV or more for holes, were 0.5 eV too low on average. About a fifth of the library was added after this comparison: most of its magnets, ordered alloys and semimetals, every crystal of over 24 atoms, and those with Pr, Nd or a noble gas. Eleven electron barriers with those metals, seven of them Cr's, were then 0.77 eV off, or 0.43 without Cr on BN, which was 2.2 eV too low. Three more were stopped unfinished.", "properties": {"electron barrier": {"bar": "missed, with an error in a change of substrate of 0.63 eV, against a bar of 0.40 and 1.31 for predicting no change", "least_change_taken_as_resolved": "0.65 eV"}, "hole barrier": {"bar": "missed, with an error in a change of substrate of 0.80 eV, against a bar of 0.40 and 1.71 for predicting no change", "least_change_taken_as_resolved": "0.8 eV"}}, "failed": {"a barrier's change between two metals on one substrate": "an error of 0.44 eV, against a bar of 0.40 and 0.38 for predicting no change", "work of separation": "an error in a change of 1.04 J/m², against a bar of 0.45 and 0.54 for predicting no change"}}, "known_limit": "Against measurements of liquid metals on crystals with a gap, this method's works of separation did worse than predicting no change. They are those of ideal, clean faces, and can be many times the measured ones, above all on diamond, SiC and nitrides. Our DFT code often warns that a k-mesh, which is shifted off Γ, lacks the crystal's symmetry. For 107 bulk crystals with that warning, the HSE06 gaps were within 0.1 eV of VASP's. Its effect on the slabs is untested.", "warnings": ["Nothing tests how far the two crystals would react in time, or whether this interface could be grown. Other faces, endings or oxygen contents can give very different values."], "substrate": {"formula": "ZnSe", "space_group": "F-43m", "lattice_lengths_A": [5.645, 5.645, 5.645], "face": "(110)", "cells_in_the_ending": 1, "outer_planes_before_relaxing": "ZnSe, ZnSe at 2.0 Å", "on_the_relaxed_bare_face": "each element's outermost atom lies at a depth of 0.0 Å for Se and 0.6 Å for Zn", "hse06_gap_eV": 2.34, "r2scan_rvv10_gap_without_spin_orbit_coupling_eV": 1.87, "spin_orbit_coupling_included": true, "bare_ionisation_energy_eV": 6.18, "bare_electron_affinity_eV": 3.84}, "film": {"formula": "BaNb4O6", "space_group": "P4/mmm", "lattice_lengths_A": [4.181, 4.181, 8.195], "face": "(001)", "cells_in_the_ending": 1, "outer_planes_before_relaxing": "NbO₂, Nb₂O at 2.1 Å", "on_the_relaxed_bare_face": "each element's outermost atom lies at a depth of 0.0 Å for O, 0.1 Å for Nb and 6.2 Å for Ba", "note": "The lattice lengths are the unstrained crystal's, and the bare levels the strained film's.", "bare_work_function_eV": 2.97}, "fit": "4 cells of BaNb₄O₆(001) on 3 of ZnSe(110), with [110] along [001], in 67.6 Å² and 148 atoms; the film is strained by +1.3% and −4.5% in the plane and +1.4% along its normal", "values": {"electron_barrier_eV": 0.76, "hole_barrier_eV": 1.58, "work_of_separation_J_per_m2": 0.56, "shortest_distance_across_A": 2.76, "interface_dipole_eV": -1.63}, "standard_errors": {}, "definitions": {"electron_barrier_eV": "The substrate's conduction edge less the Fermi level.", "hole_barrier_eV": "The Fermi level less the substrate's valence edge.", "work_of_separation_J_per_m2": "The energy to part the interface into two relaxed slabs, with the film still strained.", "shortest_distance_across_A": "The shortest distance between an atom of the substrate and one of the film.", "interface_dipole_eV": "How far joining raises the film's levels against the substrate's, from where a common vacuum level puts them."}, "search": ["the learned potential PET-MAD, with D3's dispersion, relaxed 32 placings of 2 pairs of endings, and has a work of separation of 0.62 J/m² for this one", "ZnSe ends, before relaxing and in one cell of its face, in ZnSe, ZnSe at 2.0 Å", "BaNb₄O₆ ends, before relaxing and in one cell of its face, in NbO₂, Nb₂O at 2.1 Å"], "other_endings": ["in the same DFT with BaNb₄O₆ ending in BaO, NbO₂ at 2.0 Å, which ranks 0.11 J/m² behind: electron barrier −0.43 eV, hole barrier 2.77 eV, dipole −2.40 eV and work of separation 0.45 J/m², with a bare work function of 1.00 eV for BaNb₄O₆ and Ba–Se nearest across (its joined cell's furthest atom, of Zn, moved 0.68 Å; less sure, for charge in r²SCAN's own bands and a negative barrier)"], "bonding": "shortest distance across 2.76 Å (Nb–Zn, the film's atom first); contacts within 1.17 times their covalent radii and 0.7 Å of both atoms' shortest: Nb–Zn 1.5 per nm² at 2.76 Å, Nb–Se 3.0 per nm² at 2.83 Å", "structure": {"cell_A": [[0.0, 5.645, 0.0], [-11.974, 0.0, 0.0], [0.0, 0.0, 50.4]], "symbols": "Zn Se Zn Se Zn Se Zn Se Zn Se Zn Se Zn Se Zn Se Zn Se Zn Se Zn Se Zn Se Zn Se Zn Se Zn Se Zn Se Zn Se Zn Se Zn Se Zn Se Zn Se Zn Se Zn Se Zn Se Zn Se Zn Se Zn Se Zn Se Zn Se Zn Se Ba O O O Nb Nb Nb O Nb O O Ba O O O Nb Nb Nb O Nb O O Ba O O O Nb Nb Nb O Nb O O Ba O O O Nb Nb Nb O Nb O O Ba O O O Nb Nb Nb O Nb O O Ba O O O Nb Nb Nb O Nb O O Ba O O O Nb Nb Nb O Nb O O Ba O O O Nb Nb Nb O Nb O O", "substrate_atoms": 60, "positions_from_the_learned_potential_A": [[-5.99, 3.24, 8.14], [-3.99, 4.36, 7.51], [-7.98, 5.63, 9.58], [-5.99, 1.41, 9.68], [-5.99, 2.83, 11.68], [-7.98, 4.25, 11.63], [-7.98, 0.0, 13.65], [-5.99, 1.41, 13.65], [-5.99, 2.82, 15.64], [-7.98, 4.23, 15.64], [-7.98, 0.0, 17.64], [-5.99, 1.41, 17.64], [-5.99, 2.82, 19.63], [-7.98, 4.23, 19.63], [-7.98, 5.64, 21.63], [-6.0, 1.42, 21.66], [-6.02, 2.84, 23.65], [-7.98, 4.27, 23.7], [-7.98, 0.06, 25.7], [-5.91, 1.5, 25.69], [-2.0, 3.24, 8.14], [-0.0, 4.36, 7.51], [-3.99, 5.63, 9.58], [-2.0, 1.41, 9.68], [-1.99, 2.83, 11.68], [-3.99, 4.25, 11.63], [-3.99, 0.0, 13.65], [-2.0, 1.41, 13.65], [-2.0, 2.82, 15.64], [-3.99, 4.23, 15.64], [-3.99, 0.0, 17.64], [-2.0, 1.41, 17.64], [-2.0, 2.82, 19.63], [-3.99, 4.23, 19.63], [-4.0, 0.01, 21.59], [-1.99, 1.4, 21.62], [-2.0, 2.77, 23.64], [-3.98, 4.2, 23.57], [-3.94, 0.34, 25.1], [-1.99, 1.51, 25.72], [-9.98, 3.24, 8.14], [-7.99, 4.36, 7.51], [-11.97, 5.63, 9.58], [-9.98, 1.41, 9.68], [-9.98, 2.83, 11.68], [-11.97, 4.25, 11.63], [0.0, 0.0, 13.65], [-9.98, 1.41, 13.65], [-9.98, 2.82, 15.64], [0.0, 4.23, 15.64], [0.0, 0.0, 17.64], [-9.98, 1.41, 17.64], [-9.98, 2.82, 19.63], [0.0, 4.23, 19.63], [-11.96, 0.01, 21.59], [-9.96, 1.42, 21.66], [-9.94, 2.84, 23.65], [-0.0, 4.2, 23.57], [-0.04, 0.35, 25.09], [-10.05, 1.5, 25.69], [-4.99, 4.67, 42.81], [-5.01, 1.84, 42.89], [-3.5, 0.43, 40.9], [-6.5, 0.43, 40.9], [-5.0, 1.85, 40.83], [-3.5, 0.43, 38.76], [-6.49, 0.44, 38.76], [-5.0, 4.67, 38.79], [-5.0, 1.84, 36.72], [-3.5, 0.43, 36.64], [-6.5, 0.43, 36.64], [-5.0, 4.67, 34.61], [-5.0, 1.84, 34.61], [-3.5, 0.44, 32.58], [-6.49, 0.43, 32.63], [-4.99, 1.85, 32.54], [-3.48, 0.42, 30.41], [-6.49, 0.44, 30.48], [-4.99, 4.67, 30.56], [-5.04, 1.85, 28.38], [-3.53, 0.42, 28.36], [-6.51, 0.42, 28.45], [-10.98, 4.67, 42.81], [-11.0, 1.84, 42.89], [-9.49, 0.43, 40.9], [-0.51, 0.43, 40.9], [-10.99, 1.85, 40.83], [-9.49, 0.43, 38.76], [-0.51, 0.44, 38.76], [-10.99, 4.67, 38.79], [-10.99, 1.84, 36.72], [-9.49, 0.43, 36.64], [-0.51, 0.43, 36.64], [-10.99, 4.67, 34.61], [-10.99, 1.84, 34.61], [-9.5, 0.43, 32.63], [-0.51, 0.44, 32.58], [-10.99, 1.85, 32.54], [-9.49, 0.44, 30.48], [-0.52, 0.42, 30.41], [-10.99, 4.67, 30.56], [-10.94, 1.85, 28.38], [-9.48, 0.42, 28.45], [-0.48, 0.42, 28.36], [-7.99, 1.85, 42.81], [-8.01, 4.66, 42.89], [-6.5, 3.26, 40.9], [-9.49, 3.26, 40.9], [-8.0, 4.67, 40.83], [-6.49, 3.25, 38.76], [-9.49, 3.26, 38.76], [-8.0, 1.84, 38.79], [-7.99, 4.67, 36.72], [-6.5, 3.26, 36.64], [-9.49, 3.26, 36.64], [-7.99, 1.84, 34.61], [-8.0, 4.67, 34.61], [-6.49, 3.26, 32.6], [-9.49, 3.26, 32.6], [-7.99, 4.67, 32.55], [-6.48, 3.25, 30.45], [-9.5, 3.25, 30.45], [-7.99, 1.85, 30.59], [-7.99, 4.66, 28.42], [-6.52, 3.27, 28.37], [-9.47, 3.27, 28.38], [-2.0, 1.85, 42.81], [-2.02, 4.66, 42.89], [-0.51, 3.26, 40.9], [-3.51, 3.26, 40.9], [-2.01, 4.67, 40.83], [-0.51, 3.25, 38.76], [-3.5, 3.26, 38.76], [-2.01, 1.84, 38.79], [-2.01, 4.67, 36.72], [-0.51, 3.26, 36.64], [-3.5, 3.26, 36.64], [-2.01, 1.84, 34.61], [-2.01, 4.67, 34.61], [-0.51, 3.25, 32.57], [-3.5, 3.25, 32.57], [-2.01, 4.67, 32.53], [-0.52, 3.27, 30.4], [-3.49, 3.27, 30.4], [-2.01, 1.85, 30.53], [-2.0, 4.67, 28.42], [-0.5, 3.26, 28.33], [-3.51, 3.27, 28.33]], "relaxed_positions_A": [[-5.99, 3.24, 8.14], [-3.99, 4.36, 7.51], [-7.98, 5.63, 9.58], [-5.99, 1.41, 9.68], [-5.99, 2.83, 11.68], [-7.98, 4.25, 11.63], [-7.98, 0.0, 13.65], [-5.99, 1.41, 13.65], [-5.99, 2.82, 15.64], [-7.98, 4.23, 15.64], [-7.98, 0.0, 17.64], [-5.99, 1.41, 17.64], [-5.99, 2.82, 19.63], [-7.98, 4.23, 19.63], [-7.98, 5.64, 21.65], [-6.0, 1.44, 21.66], [-6.04, 2.86, 23.7], [-7.99, 4.3, 23.7], [-7.99, 0.02, 25.82], [-5.92, 1.5, 25.71], [-2.0, 3.24, 8.14], [-0.0, 4.36, 7.51], [-3.99, 5.63, 9.58], [-2.0, 1.41, 9.68], [-1.99, 2.83, 11.68], [-3.99, 4.25, 11.63], [-3.99, 0.0, 13.65], [-2.0, 1.41, 13.65], [-2.0, 2.82, 15.64], [-3.99, 4.23, 15.64], [-3.99, 0.0, 17.64], [-2.0, 1.41, 17.64], [-2.0, 2.82, 19.63], [-3.99, 4.23, 19.63], [-4.02, 0.02, 21.59], [-2.0, 1.4, 21.61], [-2.0, 2.78, 23.63], [-3.99, 4.2, 23.56], [-3.95, 0.36, 25.09], [-2.0, 1.54, 25.71], [-9.98, 3.24, 8.14], [-7.99, 4.36, 7.51], [-11.97, 5.63, 9.58], [-9.98, 1.41, 9.68], [-9.98, 2.83, 11.68], [-11.97, 4.25, 11.63], [0.0, 0.0, 13.65], [-9.98, 1.41, 13.65], [-9.98, 2.82, 15.64], [0.0, 4.23, 15.64], [0.0, 0.0, 17.64], [-9.98, 1.41, 17.64], [-9.98, 2.82, 19.63], [0.0, 4.23, 19.63], [-11.95, 0.02, 21.59], [-9.97, 1.44, 21.66], [-9.93, 2.86, 23.69], [-0.01, 4.2, 23.56], [-0.05, 0.36, 25.09], [-10.05, 1.5, 25.71], [-4.99, 4.66, 42.79], [-5.01, 1.83, 42.88], [-3.5, 0.42, 40.89], [-6.5, 0.42, 40.89], [-5.0, 1.83, 40.81], [-3.5, 0.42, 38.74], [-6.49, 0.43, 38.74], [-5.0, 4.65, 38.77], [-5.0, 1.83, 36.7], [-3.5, 0.42, 36.62], [-6.49, 0.42, 36.63], [-4.99, 4.65, 34.6], [-5.0, 1.83, 34.6], [-3.49, 0.42, 32.56], [-6.49, 0.41, 32.61], [-4.99, 1.83, 32.5], [-3.49, 0.42, 30.39], [-6.49, 0.43, 30.47], [-4.99, 4.66, 30.5], [-5.04, 1.82, 28.38], [-3.52, 0.4, 28.34], [-6.51, 0.41, 28.43], [-10.98, 4.66, 42.79], [-11.0, 1.83, 42.88], [-9.49, 0.42, 40.89], [-0.51, 0.42, 40.89], [-10.98, 1.83, 40.81], [-9.48, 0.42, 38.74], [-0.5, 0.43, 38.74], [-10.99, 4.65, 38.77], [-10.98, 1.83, 36.7], [-9.49, 0.42, 36.62], [-0.51, 0.42, 36.63], [-10.98, 4.65, 34.6], [-10.98, 1.83, 34.6], [-9.49, 0.41, 32.61], [-0.51, 0.42, 32.56], [-10.99, 1.83, 32.5], [-9.49, 0.43, 30.47], [-0.51, 0.42, 30.39], [-10.99, 4.66, 30.5], [-10.94, 1.82, 28.38], [-9.47, 0.4, 28.43], [-0.48, 0.4, 28.34], [-7.98, 1.84, 42.79], [-8.0, 4.65, 42.88], [-6.49, 3.25, 40.89], [-9.49, 3.24, 40.89], [-7.99, 4.66, 40.81], [-6.49, 3.24, 38.74], [-9.48, 3.25, 38.74], [-7.99, 1.83, 38.77], [-7.99, 4.65, 36.7], [-6.49, 3.24, 36.62], [-9.49, 3.24, 36.63], [-7.99, 1.83, 34.6], [-7.99, 4.65, 34.6], [-6.49, 3.24, 32.6], [-9.49, 3.24, 32.6], [-7.99, 4.64, 32.51], [-6.47, 3.24, 30.45], [-9.51, 3.24, 30.45], [-7.99, 1.84, 30.51], [-7.99, 4.63, 28.37], [-6.52, 3.24, 28.39], [-9.46, 3.24, 28.39], [-2.0, 1.84, 42.79], [-2.02, 4.65, 42.88], [-0.51, 3.25, 40.89], [-3.5, 3.24, 40.89], [-2.0, 4.66, 40.81], [-0.5, 3.24, 38.74], [-3.49, 3.25, 38.74], [-2.0, 1.83, 38.77], [-2.0, 4.65, 36.7], [-0.51, 3.24, 36.62], [-3.5, 3.24, 36.63], [-2.0, 1.83, 34.6], [-2.0, 4.65, 34.6], [-0.51, 3.24, 32.56], [-3.49, 3.24, 32.56], [-2.0, 4.65, 32.49], [-0.51, 3.24, 30.4], [-3.5, 3.24, 30.4], [-2.0, 1.83, 30.46], [-2.0, 4.64, 28.38], [-0.49, 3.24, 28.35], [-3.51, 3.24, 28.35]], "largest_force_eV_per_A": 0.058}, "run_times": ["structure search with the learned potential PET-MAD and D3 (148 atoms): 256 s on 16 vCPUs (Intel Xeon).", "r²SCAN+rVV10 potentials and edges of a bulk crystal in our DFT code (2 atoms): 5 s on 16 vCPUs (Intel Xeon).", "HSE06 band edges of a bulk crystal in our DFT code (2 atoms): 6 s on 16 vCPUs (AMD EPYC).", "r²SCAN+rVV10 relaxation of a slab in our DFT code, 5 runs (60 to 148 atoms): 35 to 1,483 s each on 16 vCPUs (AMD EPYC, Intel Xeon).", "r²SCAN+rVV10 single point of a slab in our DFT code, 2 runs (148 atoms): 263 to 323 s each on 60 vCPUs (AMD EPYC, Intel Xeon).", "r²SCAN+rVV10 single point of a slab in our DFT code, 3 runs (60 to 88 atoms): 101 to 176 s each on 16 vCPUs (Intel Xeon)."]}